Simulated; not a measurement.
{"formula": "MnIr2Ga4", "space_group": "R-3m", "property": "magnetocrystalline anisotropy and orbital moments", "method": {"name": "r²SCAN with spin–orbit coupling, in the projected form, by second variation, summed by tetrahedra", "program": "dft", "known_error": "On 20 ferromagnetic metals in our tests, given their measured structures and orders, it had the measured easy direction for 16 and the anisotropy constant within a factor of two for 10, but another order can reverse its sign. r²SCAN has no unique form for spins that can tilt. On 60 random magnets with small cells, in the DFT code but with smearing, older PAW data and coarser k-meshes, the spin–orbit part in its multicollinear form, which we trust less, differed from the projected form's by a median of 21%, and had the other sign for 6. In the projected form, second variation came within 10% of self-consistent runs for 56 of the 58 of those that had both."}, "notes": ["With so heavy an element, second variation can be a third off a self-consistent result.", "The anisotropy is for 0 K, and includes the dipolar energy. We haven't tested the orbital moments against measurements.", "An element's sites are numbered as they come in the structure.", "The remaining notes are on the crystal's structure and ground state.", "r²SCAN can give a metal moments that are too large, or that the real one lacks, and can choose the wrong order."], "values": {"anisotropy_constant_MJ_per_m3": -2.24, "anisotropy_energy_meV_per_magnetic_atom": -1.5, "easy_plane_at_right_angles_to": "c", "direction_is_clear_of_the_k_point_error": true, "field_that_turns_it_out_of_the_plane_T": 15, "spin_magnetisation_T": 0.38, "orbital_moments_μB": {"spins along c": {"Mn": 0.037, "Ir": 0.0, "Ga2": -0.002}, "spins along a": {"Mn": 0.036, "Ir": 0.008, "Ga2": 0.001}}}, "structure": {"cell": {"a": 4.248, "c": 20.349}, "sites": [["Mn", "3a", 0, 0, 0], ["Ir", "6c", 0, 0, 0.2569], ["Ga", "6c", 0, 0, 0.1324], ["Ga", "6c", 0, 0, 0.3881]], "relaxed_in": "r²SCAN", "starting_structure": "a guess, made by putting other elements into another crystal's structure, and relaxing or resizing it with learned potentials"}, "ground_state": {"method": "r²SCAN", "program": "dft", "energy_above_hull_meV_per_atom": 0, "magnetic_order": "ferromagnetic"}, "notes_on_the_results": {"notes": ["Spin–orbit coupling is added to the collinear state by second variation. In r²SCAN the spin moments within atomic spheres are Mn 3.64, Ir 0.03, Ga1 −0.03, Ga2 −0.04 μB.", "The spins lie in the plane at right angles to c. Along c they cost 1.48 meV per magnetic atom more, so K = −2.24 MJ/m³, to within about 0.10 from the k-points and how they are summed.", "In meV per magnetic atom, the energy along a less that along c is made of −1.39 from spin–orbit coupling in second variation with smearing, −0.06 from removing the smearing and −0.03 from the dipolar fields between the atoms (without a sample's shape). Half the change in each element's spin–orbit energy is Mn +0.09, Ir −1.39, Ga −0.03. That splits what two elements cause together equally between them, and would add up to the first part if second order were exact.", "Orbital moments are means over a site's atoms, projected on orthogonalised (Löwdin) atomic orbitals, in second variation, and positive where parallel to the atom's spin.", "As a magnet it has no easy axis, and so no magnetic hardness.", "The dipolar part is summed over the spin density of the run without spin–orbit coupling. It leaves out each atom's field on itself, taking an atom to be all the points that lie nearest to it.", "In its projected form, r²SCAN sees the spin density only along the direction that is being tested, so a tilt of the spins away from that direction has no exchange field.", "The finest k-mesh has 10,584 points. The directions' energies are summed on it by tetrahedra, which have no smearing but converge more slowly with the k-mesh. The density, the spin and orbital moments and the elements' shares have a Gaussian smearing of 0.1 eV. The PAW data and the cutoff, of 627 eV, are the defaults of the DFT code."]}, "run_times": {"this_property": ["r²SCAN single point (7 atoms, 392 k-points, spin-polarised): 21 s on 4 vCPUs (Intel Xeon).", "NumPy and SciPy, dipolar sum over the spin density: 4 s on 4 vCPUs (Intel Xeon).", "r²SCAN single point with force-theorem magnetic anisotropy, continued from the converged state, 3 runs (7 atoms, 392 k-points, spin-polarised): from 57 s to 5.7 min (10,584-point k-mesh for the non-self-consistent bands) on 4 vCPUs (Intel Xeon), summing to 9.5 min.", "Together these used 40 vCPU-minutes."]}}